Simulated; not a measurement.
{"series": "Ordered monolayers: R = 11-aminoundecyl; bare Cu₂O(111); 3.23 molecules per nm²", "what_changes": "the head", "about": "These values are gathered from the members' own records, and the series may have further members that aren't given here. A pair of members is compared in the methods that have both. The methods disagree on it if two put it in opposite orders, each by more than any stated margin, and it's otherwise too close to tell if one is within that margin. Signs are counted likewise. A percentage is null where the mean size is within the margin. Agreement between methods doesn't show that they're right.", "quantities": [{"quantity": "the energy of the equation, per molecule, in eV", "methods_and_checks": ["Plane-wave PAW DFT in VASP 6.6.1, at 0 K with no vibrations. rev-vdW-DF2 relaxed the structures, and r²SCAN+rVV10, optB88-vdW and BEEF-vdW are single points on those. These calculations missed our marks against measured monolayers, as their changes of work function are off by 69 to 87%, mostly too negative, and their energies are unchecked. A second, harder search of 55 random layers found a packing over 0.1 eV lower for 3 of them, by up to 0.3 eV (16%). It moved their changes of work function, which depend strongly on the packing, by about 0.14 eV (12%) on average, and by up to 1.6 eV."], "members": [{"member": "R–COOH → RCOO* + H*", "note": "Protons moved as it relaxed. In each cell the molecules have given none to the face, where by the equation they give 1. The values are of the relaxed structure. One of the face's Cu has moved by 1.3 Å under the layer, and the values include that change of the face.", "rev-vdW-DF2": -2.38, "r²SCAN+rVV10": -2.46, "optB88-vdW": -2.81, "BEEF-vdW": -2.07}, {"member": "R–PO(OH)₂ → RPO₃H* + H*", "note": "One of the face's Cu has moved by 1.4 Å under the layer, and the values include that change of the face.", "rev-vdW-DF2": -3.03, "r²SCAN+rVV10": -3.18, "optB88-vdW": -3.52, "BEEF-vdW": -2.73}, {"member": "R–SH → RS* + H*", "note": "One of the face's Cu has moved by 1.6 Å under the layer, and the values include that change of the face.", "rev-vdW-DF2": -2.55, "r²SCAN+rVV10": -2.75, "optB88-vdW": -2.95, "BEEF-vdW": -2.23}], "agreement": {"margin": 0.1, "all methods": {"on_each_member's_sign": {"agree": 3, "disagree": 0}, "on_each_pair's_order": {"agree": 3, "disagree": 0}}, "r²SCAN+rVV10 against rev-vdW-DF2": {"on_each_member's_sign": {"agree": 3, "disagree": 0}, "on_each_pair's_order": {"agree": 3, "disagree": 0}, "mean_difference": -0.143, "mean_absolute_difference_as_percent_of_the_mean_size": 5.4, "mean_absolute_difference_in_changes_between_members_as_percent_of_their_mean_size": 18.5}, "optB88-vdW against rev-vdW-DF2": {"on_each_member's_sign": {"agree": 3, "disagree": 0}, "on_each_pair's_order": {"agree": 3, "disagree": 0}, "mean_difference": -0.44, "mean_absolute_difference_as_percent_of_the_mean_size": 16.6, "mean_absolute_difference_in_changes_between_members_as_percent_of_their_mean_size": 13.8}, "BEEF-vdW against rev-vdW-DF2": {"on_each_member's_sign": {"agree": 3, "disagree": 0}, "on_each_pair's_order": {"agree": 3, "disagree": 0}, "mean_difference": 0.31, "mean_absolute_difference_as_percent_of_the_mean_size": 11.7, "mean_absolute_difference_in_changes_between_members_as_percent_of_their_mean_size": 3.1}}}, {"quantity": "the change of work function, in eV", "methods_and_checks": ["Plane-wave PAW DFT in VASP 6.6.1, at 0 K with no vibrations. rev-vdW-DF2 relaxed the structures, and r²SCAN+rVV10, optB88-vdW and BEEF-vdW are single points on those. These calculations missed our marks against measured monolayers, as their changes of work function are off by 69 to 87%, mostly too negative, and their energies are unchecked. A second, harder search of 55 random layers found a packing over 0.1 eV lower for 3 of them, by up to 0.3 eV (16%). It moved their changes of work function, which depend strongly on the packing, by about 0.14 eV (12%) on average, and by up to 1.6 eV."], "members": [{"member": "R–COOH → RCOO* + H*", "note": "Protons moved as it relaxed. In each cell the molecules have given none to the face, where by the equation they give 1. The values are of the relaxed structure. One of the face's Cu has moved by 1.3 Å under the layer, and the values include that change of the face.", "rev-vdW-DF2": -2.04, "r²SCAN+rVV10": -2.09, "optB88-vdW": -2.03, "BEEF-vdW": -1.93}, {"member": "R–PO(OH)₂ → RPO₃H* + H*", "note": "One of the face's Cu has moved by 1.4 Å under the layer, and the values include that change of the face.", "rev-vdW-DF2": -1.54, "r²SCAN+rVV10": -1.54, "optB88-vdW": -1.53, "BEEF-vdW": -1.38}, {"member": "R–SH → RS* + H*", "note": "One of the face's Cu has moved by 1.6 Å under the layer, and the values include that change of the face.", "rev-vdW-DF2": -0.99, "r²SCAN+rVV10": -0.98, "optB88-vdW": -0.99, "BEEF-vdW": -0.89}], "agreement": {"margin": 0.3, "all methods": {"on_each_member's_sign": {"agree": 3, "disagree": 0}, "on_each_pair's_order": {"agree": 3, "disagree": 0}}, "r²SCAN+rVV10 against rev-vdW-DF2": {"on_each_member's_sign": {"agree": 3, "disagree": 0}, "on_each_pair's_order": {"agree": 3, "disagree": 0}, "mean_difference": -0.0133, "mean_absolute_difference_as_percent_of_the_mean_size": 1.3, "mean_absolute_difference_in_changes_between_members_as_percent_of_their_mean_size": 5.7}, "optB88-vdW against rev-vdW-DF2": {"on_each_member's_sign": {"agree": 3, "disagree": 0}, "on_each_pair's_order": {"agree": 3, "disagree": 0}, "mean_difference": 0.00667, "mean_absolute_difference_as_percent_of_the_mean_size": 0.4, "mean_absolute_difference_in_changes_between_members_as_percent_of_their_mean_size": 1.0}, "BEEF-vdW against rev-vdW-DF2": {"on_each_member's_sign": {"agree": 3, "disagree": 0}, "on_each_pair's_order": {"agree": 3, "disagree": 0}, "mean_difference": 0.123, "mean_absolute_difference_as_percent_of_the_mean_size": 8.1, "mean_absolute_difference_in_changes_between_members_as_percent_of_their_mean_size": 5.7}}}]}